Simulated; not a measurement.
{"series": "The cleavage of polar orthorhombic ZrO2", "what_changes": "the plane", "about": "These values are gathered from the members' own records, and the series may have further members that aren't given here. A pair of members is compared in the methods that have both. The methods disagree on it if two put it in opposite orders, each by more than any stated margin, and it's otherwise too close to tell if one is within that margin. Signs are counted likewise. A percentage is null where the mean size is within the margin. Agreement between methods doesn't show that they're right.", "quantities": [{"quantity": "the lowest relaxed work of separation, in J/m²", "methods_and_checks": ["The work of separation is the energy to part the crystal at a cut, per unit area, and so is the sum of the two new faces' energies. The rigid one moves the two sides apart with no atom relaxed, and the traction is its slope with the opening. r²SCAN relaxed a member in VASP 6.6.1 (a patched build), and any other functional is a single point on its structures, strained to its own lattice but for HSE06 and r²SCAN+rVV10. On the cases calculated so far, the main method missed its check against published measurements, most of them taken from abstracts or at second hand: Griffith's toughness was off by 31% (0.18 MPa√m) at the median of 37 measured planes of brittle crystals, and too low in 25, and the order was right in 92% of the pairs whose measurements differ by over 30%. The plane of lowest toughness was one that is seen to cleave most readily in 36 of 47 crystals."], "members": [{"member": "(1 0 0)", "note": "The wider slab's relaxation reaches its held middle, whose bonds changed by up to 2.9% and whose forces reach 0.7 eV/Å. So a thicker slab may give a lower work. HSE06 gave no result in the wider cell. Its run crashed, or ran out of time or memory. ", "r2SCAN": 3.01, "PBEsol": 2.9, "r2SCAN+rVV10": 3.52}, {"member": "(0 1 0)", "note": "HSE06 wasn't run in the wider cell. ", "r2SCAN": 3.39, "PBEsol": 3.18, "r2SCAN+rVV10": 3.91}], "agreement": {"margin": 0.03, "all methods": {"on_each_member's_sign": {"agree": 2, "disagree": 0}, "on_each_pair's_order": {"agree": 1, "disagree": 0}}, "PBEsol against r2SCAN": {"on_each_member's_sign": {"agree": 2, "disagree": 0}, "on_each_pair's_order": {"agree": 1, "disagree": 0}, "mean_difference": -0.16, "mean_absolute_difference_as_percent_of_the_mean_size": 5.0, "mean_absolute_difference_in_changes_between_members_as_percent_of_their_mean_size": 26.3}, "r2SCAN+rVV10 against r2SCAN": {"on_each_member's_sign": {"agree": 2, "disagree": 0}, "on_each_pair's_order": {"agree": 1, "disagree": 0}, "mean_difference": 0.515, "mean_absolute_difference_as_percent_of_the_mean_size": 16.1, "mean_absolute_difference_in_changes_between_members_as_percent_of_their_mean_size": 2.6}}}, {"quantity": "the rigid work of separation, in J/m²", "methods_and_checks": ["The work of separation is the energy to part the crystal at a cut, per unit area, and so is the sum of the two new faces' energies. The rigid one moves the two sides apart with no atom relaxed, and the traction is its slope with the opening. r²SCAN relaxed a member in VASP 6.6.1 (a patched build), and any other functional is a single point on its structures, strained to its own lattice but for HSE06 and r²SCAN+rVV10. On the cases calculated so far, the main method missed its check against published measurements, most of them taken from abstracts or at second hand: Griffith's toughness was off by 31% (0.18 MPa√m) at the median of 37 measured planes of brittle crystals, and too low in 25, and the order was right in 92% of the pairs whose measurements differ by over 30%. The plane of lowest toughness was one that is seen to cleave most readily in 36 of 47 crystals."], "members": [{"member": "(1 0 0)", "note": "The wider slab's relaxation reaches its held middle, whose bonds changed by up to 2.9% and whose forces reach 0.7 eV/Å. So a thicker slab may give a lower work. HSE06 gave no result in the wider cell. Its run crashed, or ran out of time or memory. ", "r2SCAN": 4.35, "PBEsol": 4.11, "r2SCAN+rVV10": 4.83}, {"member": "(0 1 0)", "note": "HSE06 wasn't run in the wider cell. ", "r2SCAN": 5.48, "PBEsol": 5.16, "r2SCAN+rVV10": 5.93}], "agreement": {"margin": 0.03, "all methods": {"on_each_member's_sign": {"agree": 2, "disagree": 0}, "on_each_pair's_order": {"agree": 1, "disagree": 0}}, "PBEsol against r2SCAN": {"on_each_member's_sign": {"agree": 2, "disagree": 0}, "on_each_pair's_order": {"agree": 1, "disagree": 0}, "mean_difference": -0.28, "mean_absolute_difference_as_percent_of_the_mean_size": 5.7, "mean_absolute_difference_in_changes_between_members_as_percent_of_their_mean_size": 7.1}, "r2SCAN+rVV10 against r2SCAN": {"on_each_member's_sign": {"agree": 2, "disagree": 0}, "on_each_pair's_order": {"agree": 1, "disagree": 0}, "mean_difference": 0.465, "mean_absolute_difference_as_percent_of_the_mean_size": 9.5, "mean_absolute_difference_in_changes_between_members_as_percent_of_their_mean_size": 2.7}}}, {"quantity": "the peak of the rigid traction, in GPa", "methods_and_checks": ["The work of separation is the energy to part the crystal at a cut, per unit area, and so is the sum of the two new faces' energies. The rigid one moves the two sides apart with no atom relaxed, and the traction is its slope with the opening. r²SCAN relaxed a member in VASP 6.6.1 (a patched build), and any other functional is a single point on its structures, strained to its own lattice but for HSE06 and r²SCAN+rVV10. On the cases calculated so far, the main method missed its check against published measurements, most of them taken from abstracts or at second hand: Griffith's toughness was off by 31% (0.18 MPa√m) at the median of 37 measured planes of brittle crystals, and too low in 25, and the order was right in 92% of the pairs whose measurements differ by over 30%. The plane of lowest toughness was one that is seen to cleave most readily in 36 of 47 crystals."], "members": [{"member": "(1 0 0)", "note": "The wider slab's relaxation reaches its held middle, whose bonds changed by up to 2.9% and whose forces reach 0.7 eV/Å. So a thicker slab may give a lower work. HSE06 gave no result in the wider cell. Its run crashed, or ran out of time or memory. ", "r2SCAN": 34.1, "PBEsol": 33.3, "r2SCAN+rVV10": 35.6}, {"member": "(0 1 0)", "note": "HSE06 wasn't run in the wider cell. ", "r2SCAN": 42.7, "PBEsol": 41.6, "r2SCAN+rVV10": 44.1}], "agreement": {"margin": 0.3, "all methods": {"on_each_member's_sign": {"agree": 2, "disagree": 0}, "on_each_pair's_order": {"agree": 1, "disagree": 0}}, "PBEsol against r2SCAN": {"on_each_member's_sign": {"agree": 2, "disagree": 0}, "on_each_pair's_order": {"agree": 1, "disagree": 0}, "mean_difference": -0.95, "mean_absolute_difference_as_percent_of_the_mean_size": 2.5, "mean_absolute_difference_in_changes_between_members_as_percent_of_their_mean_size": 3.5}, "r2SCAN+rVV10 against r2SCAN": {"on_each_member's_sign": {"agree": 2, "disagree": 0}, "on_each_pair's_order": {"agree": 1, "disagree": 0}, "mean_difference": 1.45, "mean_absolute_difference_as_percent_of_the_mean_size": 3.8, "mean_absolute_difference_in_changes_between_members_as_percent_of_their_mean_size": 1.2}}}, {"quantity": "Griffith's toughness at its least, in MPa√m", "methods_and_checks": ["The work of separation is the energy to part the crystal at a cut, per unit area, and so is the sum of the two new faces' energies. The rigid one moves the two sides apart with no atom relaxed, and the traction is its slope with the opening. r²SCAN relaxed a member in VASP 6.6.1 (a patched build), and any other functional is a single point on its structures, strained to its own lattice but for HSE06 and r²SCAN+rVV10. On the cases calculated so far, the main method missed its check against published measurements, most of them taken from abstracts or at second hand: Griffith's toughness was off by 31% (0.18 MPa√m) at the median of 37 measured planes of brittle crystals, and too low in 25, and the order was right in 92% of the pairs whose measurements differ by over 30%. The plane of lowest toughness was one that is seen to cleave most readily in 36 of 47 crystals."], "members": [{"member": "(1 0 0)", "note": "The wider slab's relaxation reaches its held middle, whose bonds changed by up to 2.9% and whose forces reach 0.7 eV/Å. So a thicker slab may give a lower work. HSE06 gave no result in the wider cell. Its run crashed, or ran out of time or memory. ", "r2SCAN": 0.93}, {"member": "(0 1 0)", "note": "HSE06 wasn't run in the wider cell. ", "r2SCAN": 1.01}]}]}